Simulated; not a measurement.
{"reaction": "Cu(acac)2 + HI → Cu(acac)I + Hacac", "what": "Protolysis in the gas: the I of HI takes the place of acac on Cu, and that leaves with its H.", "abbreviations": {"Hacac": "acetylacetone (enol), C5H8O2", "acac": "acetylacetonate, C5H7O2"}, "about": "One reaction of two uncharged molecules in the gas. The first is a precursor for atomic layer or chemical vapour deposition, a fragment of one or the product of its earlier exchanges, and the other a co-reactant, etchant, by-product or radical that it may meet. Such reactions run where doses overlap, and are only analogues of those on a surface. The reaction was listed by rule, so the same pair may react faster in another way, and its molecules may never have been made. Each is taken as a monomer, though some, such as BH3 and many of Al's, dimerise. Formulas show which atoms are joined, and no multiple bonds.", "method": {"program": "PySCF 2.15.1, in Gaussian basis sets with density fitting. Elements beyond Kr have scalar-relativistic core potentials, and lighter ones no relativity.", "search": "The learned potential OrbMol-v2 searched each molecule's shapes, conformers and spins. It sought the path from random guesses with the bonds half made, and by drawing the free molecules together, and followed each saddle down on both sides. Isomers of one complex are taken to interconvert freely.", "structures": "The lowest few forms of each molecule and the lowest path's saddles were relaxed in ωB97X-D3(BJ), in def2-TZVP with def2-SVP on C and H. So were that path's intermediates, and the reactants' complex and the deepest one where the potential binds them by over 34 kJ/mol, in one whole spin. That functional also gave the harmonic vibrations (by finite differences), the dipoles, the Mayer bond orders and the Hirshfeld charges, whose free atoms are spherical, spin-restricted Hartree–Fock ones.", "energies": "Single points on those structures in def2-TZVPD, with no counterpoise correction. ωB97M-V is the main method, and each molecule has the spin that is lowest in it. Open shells are unrestricted, and so is a singlet saddle, pair's complex or molecule with a partly filled d shell, where ωB97X-D3(BJ) finds that lower. Those states were tested for stability only in that functional, from which the others start. The d⁰ molecules of Cr, Ru and Os were tested too, unless a doubt says otherwise, but are taken as open shells only where all four functionals prefer that by 8 kJ/mol or more, since exact exchange favours it. Other singlet molecules are restricted and untested. r²SCAN has no exact exchange, and usually puts barriers too low. Spin–orbit coupling is left out, but for the levels of free O, OH and halogen atoms, which are from separate first-order PBE0 runs in our DFT code.", "thermal_terms": "Ideal gases at 1 bar, of rigid rotors with unscaled harmonic vibrations, each in one conformer. The entropy of modes under about 100 cm⁻¹ is damped by Grimme's formula. All the methods share these terms.", "rates": "Transition-state theory from the free reactants over each saddle, with Eckart's tunnelling. That is in series with their meeting, as hard spheres 5 Å across, and with the products' parting, by detailed balance with such a meeting (or for a single product, with its falling apart at kT/h). They're forward rates, in the limit of high pressure, with any complex in a steady state. An error of 10 kJ/mol changes one eightfold at 300 °C. The shared entropies' error can be tenfold too, and isn't in the spread."}, "known_errors": ["Against measurements on small molecules, ωB97M-V missed three of our five marks. Its reaction enthalpies are off by 7 kJ/mol on average (8%) in 27 cases with no transition metal, which passed, and by 20 (24%) in 14 with one, which missed. Its 16 rates of abstraction are off threefold on average, which passed. Its 12 other rates are off twentyfold, and their changes between like cases by 106%, which missed. The worst are its only two of transition metals: Ti(NMe2)4 with NH3 is ten million times too slow, for no known reason, and Fe(CO)4 with H2, which changes spin, 20,000 times too fast. Its 20 activation energies are off by 7 kJ/mol (42%), which missed. In that order CCSD(T), which lacks that Ti case, is off by 6%, 16%, elevenfold, eightfold and 21%. Four more cases have no calculated rate. Nearly all the rates are of silanes and germanes, and none is of Mo, W, Ru, Rh or Ir, nor of an exchange between centres, a silylation, an addition to an oxo or a transfer of O.", "In 47 random cases with a rate, most of them small, a separate search from other random starts gave one over ten times higher in 1 (2%), by 300,000 times, and over ten times lower in 2.", "DFT refines only the potential's lowest saddle for a stage, unless that fails. "], "molecules": {"Cu(acac)2": {"spin": "doublet", "reacting_bonds": ["Cu–O 1.92 Å, order 0.58; summed over that group's 2 donor atoms, 1.16"], "charges_e": ["Cu +0.65"], "dipole_D": 0.0, "symmetry_number": 4}, "HI": {"spin": "singlet", "reacting_bonds": ["H–I 1.61 Å, order 0.99"], "dipole_D": 0.51, "symmetry_number": 1}, "Cu(acac)I": {"spin": "doublet", "reacting_bonds": ["Cu–I 2.40 Å, order 1.16"], "charges_e": ["Cu +0.54"], "dipole_D": 6.38, "symmetry_number": 2}, "Hacac": {"spin": "singlet", "reacting_bonds": ["H–O 1.01 Å, order 0.86"], "dipole_D": 3.23, "symmetry_number": 1}}, "reaction_enthalpy_at_298_K_kJ_mol": {"ωB97M-V": -4.6, "PW6B95-D3(BJ)": -12.7, "PBE0-D3(BJ)": -19.9, "r²SCAN-D4": -14.8, "range": "15.3 kJ/mol, 118% of their mean size", "signs": "agree"}, "of_which_zero_point_kJ_mol": 13.7, "reaction_entropy_at_298_K_J_mol_K": 46.8, "ωB97M-V_reaction_free_energy_at_1_bar_kJ_mol": {"100 °C": -22.4, "200 °C": -27.2, "300 °C": -31.9, "400 °C": -36.4}, "paths": [{"whole_spin": "doublet", "tries": 264, "path": "The lowest found. A lower one may exist.", "stages": [{"saddle_between": "the reactants' complex and the products' complex, by descents in DFT", "imaginary_mode_cm-1": "23i", "enthalpy_over_the_free_reactants_at_298_K_kJ_mol": {"ωB97M-V": -4.5, "PW6B95-D3(BJ)": -2.6, "PBE0-D3(BJ)": -14.6, "r²SCAN-D4": -12.7, "range": "12.0 kJ/mol, 140% of their mean size", "signs": "agree"}, "of_which_zero_point_kJ_mol": 9.0, "entropy_at_298_K_J_mol_K": -155.2, "parting": ["Cu–O 1.96 Å, order 0.51; summed over that group's 2 donor atoms, 0.89", "H–I 2.02 Å, order 0.50"], "forming": ["Cu–I 3.64 Å, order 0.07", "H–O 1.10 Å, order 0.57"], "charge_on_the_first_reactants_atoms_e": 0.37, "spin_on_them": 1.0, "structure_Å": "Cu 0.00 0.00 0.00; C 1.29 -0.56 3.91; H 2.38 -0.58 3.74; H 1.02 0.45 4.25; H 1.02 -1.29 4.68; C 0.59 -0.84 2.60; O 0.92 -0.05 1.65; C -0.33 -1.89 2.50; H -0.55 -2.46 3.40; C -0.98 -2.25 1.31; C -1.98 -3.38 1.31; H -1.95 -3.97 2.23; H -1.82 -4.02 0.44; H -2.98 -2.92 1.21; O -0.81 -1.68 0.19; C -2.63 1.74 -2.96; H -3.42 1.89 -2.20; H -2.91 0.84 -3.53; H -2.58 2.61 -3.62; C -1.34 1.50 -2.25; O -1.33 0.44 -1.45; C -0.24 2.30 -2.40; H -0.30 3.11 -3.13; C 0.97 2.21 -1.63; C 2.07 3.20 -1.94; H 1.71 4.22 -1.73; H 2.32 3.16 -3.01; H 2.95 2.98 -1.33; O 1.17 1.40 -0.70; I -3.53 0.53 0.69; H -2.26 0.34 -0.86"}], "lowest_complexes_found": [{"what": "the products' complex", "enthalpy_over_the_free_reactants_at_298_K_kJ_mol": {"ωB97M-V": -57.6, "PW6B95-D3(BJ)": -58.3, "PBE0-D3(BJ)": -65.1, "r²SCAN-D4": -58.5, "range": "7.5 kJ/mol, 13% of their mean size", "signs": "agree"}, "entropy_at_298_K_J_mol_K": -128.4, "parting": ["Cu–O 2.02 Å, order 0.36", "H–I 4.22 Å, order 0.00"], "forming": ["Cu–I 2.52 Å, order 0.90", "H–O 0.99 Å, order 0.90"], "charge_on_the_first_reactants_atoms_e": 0.26, "spin_on_them": 0.85}]}], "rates": {"°C": [100, 200, 300, 400], "log10_rate_constant_cm3_per_molecule_and_s": {"ωB97M-V": [-13.9, -13.9, -13.9, -13.9], "PW6B95-D3(BJ)": [-14.2, -14.1, -14.1, -14.0], "PBE0-D3(BJ)": [-12.5, -12.8, -13.0, -13.1], "r²SCAN-D4": [-12.8, -13.0, -13.1, -13.2], "range": [1.7, 1.3, 1.1, 0.9]}, "ωB97M-V_log10_chance_per_collision": [-4.3, -4.3, -4.4, -4.4], "ωB97M-V_limited_at_300_°C_by": "a saddle", "ωB97M-V_tunnelling_factor_at_the_highest_saddle": [1.0, 1.0, 1.0, 1.0]}, "doubts": ["Some of these results are doubtful; see the notes after them."], "notes_on_the_results": {"doubts": ["Its highest saddle lies below the free reactants in electronic energy, where transition-state theory overstates the rate. No barrier was sought on the way into the complex before it."]}, "run_times": ["search over shapes, conformers and spins, with the learned potential OrbMol-v2 (29 atoms): 70 s on 16 vCPUs (Intel Xeon).", "ωB97X-D3(BJ) relaxations and vibrations, and single points in four functionals, in PySCF (29 atoms): 5,651 s on 16 vCPUs (AMD EPYC).", "search over shapes, conformers and spins, with the learned potential OrbMol-v2, 3 runs (2 to 16 atoms): 7 to 67 s each on 4 vCPUs (AMD EPYC, Intel Xeon).", "ωB97X-D3(BJ) relaxations and vibrations, and single points in four functionals, in PySCF (2 atoms): 11 s on 4 vCPUs (AMD EPYC).", "ωB97X-D3(BJ) relaxations and vibrations, and single points in four functionals, in PySCF, 2 runs (15 to 16 atoms): 399 to 2,967 s each on 8 vCPUs (AMD EPYC).", "search for a reaction's path, with the learned potential OrbMol-v2, 2 runs (31 atoms): 1,287 to 2,098 s each on 16 vCPUs (AMD EPYC).", "ωB97X-D3(BJ) saddle search and vibrations, and single points in four functionals, in PySCF (31 atoms): 16,795 s on 32 vCPUs (AMD EPYC).", "ωB97X-D3(BJ) relaxation of a complex, its vibrations, and single points in four functionals, in PySCF (31 atoms): 8,861 s on 32 vCPUs (Intel Xeon)."]}